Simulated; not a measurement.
{"formula": "MgVNi6", "space_group": "P4/mmm", "property": "plasma frequency and Fermi velocity", "method": {"name": "r²SCAN", "program": "The DFT code and BoltzTraP2 26.3.1", "known_error": "In our tests on 28 metals, its plasma frequencies missed the measured ones by 13% in the median and were mostly too high, most of all in the magnets Fe and FeSn, at 1.7 and 2.6 times the measured."}, "notes": ["BoltzTraP2 interpolated the bands from 500 irreducible k-points. The sums over the Fermi surface are at 300 K, without spin–orbit coupling. The plasma frequency is Drude's, unscreened. All electrons are taken to have one mean free path λ, which isn't calculated. Correlations that make electrons heavier are left out.", "These are the figures of the magnetic order that is given, and can change much with that order."], "caution": "The crystal's structure or ground state is in some doubt; see the notes after the results.", "values": {"plasma_frequency_eV": 2.54, "rms_fermi_velocity_1e5_m_per_s": 2.13, "resistivity_times_mean_free_path_1e-16_ohm_m2": 20.8, "lowest_plasma_frequency_eV": 1.93, "highest_plasma_frequency_eV": 2.79, "resistivity_times_mean_free_path_along_best_axis_1e-16_ohm_m2": 18.8, "resistivity_times_mean_free_path_along_worst_axis_1e-16_ohm_m2": 26.2, "spin_polarisation_of_current_percent": -18}, "structure": {"cell": {"a": 3.564, "c": 7.063}, "sites": [["Mg", "1a", 0, 0, 0], ["V", "1b", 0, 0, 0.5], ["Ni", "1c", 0.5, 0.5, 0], ["Ni", "1d", 0.5, 0.5, 0.5], ["Ni", "4i", 0, 0.5, 0.262]], "relaxed_in": "r²SCAN", "starting_structure": "a guess, made by putting other elements into a known structure and scaling its cell"}, "ground_state": {"method": "r²SCAN", "program": "dft", "energy_above_hull_meV_per_atom": 8, "magnetic_order": "ferrimagnetic"}, "notes_on_the_results": {"notes": ["The plasma frequency is 2.79 eV in the ab plane and 1.93 along c, with a root mean square of 2.54.", "The resistivity times λ is 18.8 × 10⁻¹⁶ Ω m² in the ab plane and 26.2 along c, with a harmonic mean of 20.8.", "The mean plasma frequency is 1.63 eV for the majority spin and 1.95 eV for the minority spin, which add in squares. In these sums the two spins have 0.06 and 0.55 states per eV and atom, with root-mean-square velocities of 4.55 and 1.71 × 10⁵ m/s. With one relaxation time, the current's spin polarisation is 18%, in favour of the minority spin.", "The remaining notes are on the crystal's structure and ground state.", "DFT often gives a metal weak moments that the real one lacks, so this one's may not be real."]}, "run_times": {"this_property": ["r²SCAN single point with band energies, 5 runs (8 atoms, 968 k-points, spin-polarised): from 9 s (bands at 90 k-points) to 21 s (bands at 500 k-points) on 16 vCPUs, summing to 68 s.", "BoltzTraP2, band interpolation and Boltzmann transport, 3 runs (8 atoms, 16 bands): from 6 s (90 irreducible k-points) to 8 s (500 irreducible k-points) on 4 vCPUs (AMD EPYC), summing to 22 s.", "Together these used 20 vCPU-minutes."]}}